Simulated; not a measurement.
{"property": "energy of a planar fault", "host": "TiAl", "host_structure": "L1₀", "fault": "coherent twin boundary on (1 1 1)", "condition": "−3% of normal strain", "series": ["The coherent twin boundary on (1 1 1) in L1₀ TiAl, by normal strain"], "definition": "The energy is the excess over the perfect crystal, for each unit of the fault's area. The crystal is mirrored across the boundary. The strain lies along the normal, with the plane's lattice held, and the crystal free to shear. Every functional's energy is at r²SCAN's constant normal stress, and counts the work done against that, which is most of the strain's effect, so their agreement on it says little.", "method": "r²SCAN in our DFT code, with plane waves and PAW, in a periodic cell of 32 atoms with no vacuum, and two boundaries in its 36 Å. Its structure was searched for in the unstrained neutral crystal. The learned potential PET-MAD relaxed 4 shaken starts, and 4 in cells doubled in the plane. r²SCAN relaxed the ideal structure, the potential's lowest and a shake of the best, with the atoms and the cell's third vector free. No atom was added or removed. The best was then shaken and relaxed again with the normal strain, so a quite different form that this favours would be missed. The plane waves faded out smoothly about a cutoff of 360 eV, with Gaussian smearing of 0.2 eV, and energies are taken to zero width. It was relaxed on 15×8×1 k-points, and its energy is on 29×17×3. Our DFT code's search for lower electronic states ran on each final structure, on the coarser mesh, and included magnetic ones. PBEsol, RPBE and LDA repeated it as single points on r²SCAN's structures, at 330, 330 and 330 eV. The structures were scaled by 0.994 for PBEsol, 1.012 for RPBE and 0.984 for LDA, which brings the pure host to that functional's own volume. As one of a random few per cent, r²SCAN's single points were repeated in VASP 6.6.1, at 520 eV and from our DFT code's moments, on the coarser mesh and with our DFT code's change to the finer one added. There is no spin–orbit coupling, and no vibration or temperature. Neighbours are listed out to 3.43 Å, or to 1.22 times the nearest one's distance if that is more.", "known_errors": "Boundaries of this sort haven't been checked against measurements. Cells half as long again moved 14 faults' energies by 1.2 mJ/m² (0.5%) on average, and at most by 9 (2.5%). A search with about three times the starts changed none of 19 boundaries drawn at random. A metal's expansion is an estimate, corrected by the finer mesh's stress and a guessed stiffness, and can differ by 0.05 Å from its relaxed structure's. The effect of strain or of carriers hasn't been checked against measurements.", "fault_energy_mJ_per_m2": {"r2SCAN": 74.1, "PBEsol": 54.6, "RPBE": 60.5, "LDA": 53.3, "r2SCAN in VASP": 75.1}, "agreement": "The methods agree on the sign. They span 21.8, or 34% of their mean size.", "at_the_fault_r2SCAN": {"energy_for_each_cell_of_the_plane_meV": 64.3, "area_of_that_cell_ang2": 13.9, "on_the_coarser_mesh_mJ_per_m2": 76.0, "expansion_along_the_normal_ang": -0.02, "nearest_inequivalent_atoms": [{"element": "Al", "height_ang": -4.48, "neighbours_ang": "1 Al at 2.733, 1 Al at 2.757, 4 Ti at 2.790, 2 Al at 2.812, 4 Ti at 2.842", "bader_charge_e": -0.77}, {"element": "Ti", "height_ang": -4.47, "neighbours_ang": "1 Ti at 2.717, 1 Ti at 2.746, 4 Al at 2.800, 2 Ti at 2.812, 4 Al at 2.842", "bader_charge_e": 0.75}, {"element": "Ti", "height_ang": -2.25, "neighbours_ang": "1 Ti at 2.717, 1 Ti at 2.736, 2 Al at 2.789, 2 Al at 2.797, 2 Ti at 2.812, 2 Al at 2.839, 2 Al at 2.847", "bader_charge_e": 0.73}, {"element": "Al", "height_ang": -2.22, "neighbours_ang": "1 Al at 2.721, 1 Al at 2.757, 2 Ti at 2.782, 2 Ti at 2.801, 2 Al at 2.812, 2 Ti at 2.839, 2 Ti at 2.847", "bader_charge_e": -0.65}, {"element": "Ti", "height_ang": 0.0, "neighbours_ang": "2 Ti at 2.736, 4 Al at 2.782, 2 Ti at 2.812, 2 Al at 2.824, 2 Al at 2.861", "bader_charge_e": 0.74}, {"element": "Al", "height_ang": 0.0, "neighbours_ang": "2 Al at 2.721, 4 Ti at 2.797, 2 Al at 2.812, 2 Ti at 2.824, 2 Ti at 2.861", "bader_charge_e": -0.87}]}, "perfect_crystal_r2SCAN": {"space_group": "P4/mmm (123)", "unstrained_cell_to_which_the_indices_refer": {"a_ang": 3.977, "b_ang": 3.977, "c_ang": 4.062, "alpha": 90.0, "beta": 90.0, "gamma": 90.0}, "bulk_modulus_at_fixed_shape_and_sites_GPa": 121, "stress_xx_yy_zz_GPa_tension_positive": [-2.3, -1.2, -8.5], "atoms": [{"element": "Ti", "neighbours_ang": "2 Ti at 2.746, 4 Al at 2.792, 2 Ti at 2.812, 4 Al at 2.843", "bader_charge_e": 0.75}, {"element": "Al", "neighbours_ang": "2 Al at 2.746, 4 Ti at 2.792, 2 Al at 2.812, 4 Ti at 2.843", "bader_charge_e": -0.75}]}, "structure_r2SCAN": {"space_group": "Pmma (51)", "cell_ang": [[2.812, 0.0, 0.0], [0.0, 4.941, 0.0], [0.0, 0.0, 35.84]], "atoms_ang": ["Al 1.404 4.349 0.041", "Ti -0.002 1.878 0.041", "Al 1.404 0.989 2.286", "Ti -0.002 3.463 2.282", "Al 1.404 2.564 4.520", "Ti -0.002 0.095 4.534", "Al 1.404 4.138 6.783", "Ti -0.002 1.663 6.753", "Ti -0.002 3.221 9.001", "Al 1.404 0.772 9.001", "Ti -0.002 1.663 11.249", "Al 1.404 4.138 11.219", "Ti -0.002 0.095 13.469", "Al 1.404 2.564 13.483", "Ti -0.002 3.463 15.720", "Al 1.404 0.989 15.717", "Ti -0.002 1.878 17.961", "Al 1.404 4.349 17.961", "Ti -0.002 0.293 20.202", "Al 1.404 2.767 20.206", "Ti -0.002 3.661 22.453", "Al 1.404 1.192 22.440", "Ti -0.002 2.094 24.673", "Al 1.404 4.559 24.703", "Ti -0.002 0.535 26.921", "Al 1.404 2.984 26.921", "Al 1.404 4.559 29.139", "Ti -0.002 2.094 29.169", "Al 1.404 1.192 31.403", "Ti -0.002 3.661 31.389", "Al 1.404 2.767 33.637", "Ti -0.002 0.293 33.640"]}, "notes_on_the_results": {"doubts": ["For 2 of the structures r²SCAN's search found a state with moments on most atoms of an element, of up to 0.5 μB, and up to 1.9 meV an atom lower. The host isn't a magnet, so that was taken as the functional's error, and the state without spin is given."]}, "run_times": ["r²SCAN relaxation of the perfect crystal, in our DFT code (2 atoms): 26 s on 8 vCPUs (AMD EPYC).", "a search of a boundary's structures on the learned potential PET-MAD (32 atoms): 47 s on 16 vCPUs (AMD EPYC).", "r²SCAN relaxation of a fault, with single points of it and of the perfect crystal, in our DFT code (32 atoms): 1,202 s on 16 vCPUs (AMD EPYC).", "r²SCAN relaxation of a fault under its strain or carriers, with single points of it and of the perfect crystal, in our DFT code (32 atoms): 3,071 s on 16 vCPUs (Intel Xeon).", "PBEsol search for the perfect crystal's volume, in our DFT code (2 atoms): 9 s on 8 vCPUs (AMD EPYC).", "PBEsol single points on r²SCAN's structures, in our DFT code (32 atoms): 253 s on 16 vCPUs (Intel Xeon).", "RPBE search for the perfect crystal's volume, in our DFT code (2 atoms): 12 s on 8 vCPUs (AMD EPYC).", "RPBE single points on r²SCAN's structures, in our DFT code (32 atoms): 273 s on 16 vCPUs (Intel Xeon).", "LDA search for the perfect crystal's volume, in our DFT code (2 atoms): 6 s on 8 vCPUs (AMD EPYC).", "LDA single points on r²SCAN's structures, in our DFT code (32 atoms): 367 s on 16 vCPUs (Intel Xeon)."]}